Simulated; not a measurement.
{"material": "I4₁/amd YSi₂(101) on Pbcn MgTe₂O₅(010)", "family": "metals on semiconductors and insulators", "design": {"substrate": "MgTe2O5", "film": "YSi2", "fit": 1}, "method": "One abrupt interface between two stoichiometric slabs in vacuum, at 0 K, with the film strained to the substrate. Indices are on the axes of each space group's standard setting. Each crystal was relaxed beforehand in r²SCAN+rVV10 in VASP. The learned potential PET-MAD ranked its faces and endings, and with D3 chose the arrangement, and but for magnetic metals and some other magnets set the film's thinning and inner displacements and each slab's far face, which DFT holds as they are. r²SCAN+rVV10 in our DFT code (PAW, 480 eV, dipole correction) relaxed up to 6 Å on each side of the interface, and the same atoms of each slab alone, for up to three pairs of endings. The values are those of the pair with the highest work of separation less the cost of its two cuts, which is the potential's less what the bare slabs gain in DFT. Band edges are those of the unstrained bulk crystals in HSE06, plus any spin–orbit shift from r²SCAN in VASP, lined up by the atoms' potentials in each slab's middle, and followed to the interface along any field there.", "check_against_measurements": {"summary": "The barriers were compared with published measurements on 249 pairs, whatever face was measured and with a pair's two barriers related by its measured gap, and were 0.45 eV off for electrons and 0.53 for holes (root mean square), with the largest misses on wide gaps. Their differences between two substrates under one metal beat predicting none, though for electrons only narrowly without the gaps of over 5 eV, but those between two metals on one substrate didn't: they were 0.44 eV off against 0.38, though 70% of those measured at 0.2 eV or more had the right sign. The works were compared with those of 62 pairs, mostly from liquid drops on ceramics or glass and then raised by 28% (the median by which the solid metals' calculated surface energies exceed their liquids' measured surface tensions), and were 0.76 J/m² too high on average, most of all on nitrides, SiC and diamond, and their differences were worse than predicting none (1.04 against 0.54 J/m²). The dipole is unchecked. Where two metals' barriers were calculated to differ by 0.65 eV or more, the measured difference was typically a third of that, so a ranking of metals is the calculation's, and may not hold in real contacts. The 25 electron barriers that were calculated at 0.6 eV or less, with 1.5 eV or more for holes, were 0.5 eV too low on average. About a fifth of the library was added after this comparison: most of its magnets, ordered alloys and semimetals, every crystal of over 24 atoms, and those with Pr, Nd or a noble gas. Eleven electron barriers with those metals, seven of them Cr's, were then 0.77 eV off, or 0.43 without Cr on BN, which was 2.2 eV too low. Three more were stopped unfinished.", "properties": {"electron barrier": {"bar": "missed, with an error in a change of substrate of 0.63 eV, against a bar of 0.40 and 1.31 for predicting no change", "least_change_taken_as_resolved": "0.65 eV"}, "hole barrier": {"bar": "missed, with an error in a change of substrate of 0.80 eV, against a bar of 0.40 and 1.71 for predicting no change", "least_change_taken_as_resolved": "0.8 eV"}}, "failed": {"a barrier's change between two metals on one substrate": "an error of 0.44 eV, against a bar of 0.40 and 0.38 for predicting no change", "work of separation": "an error in a change of 1.04 J/m², against a bar of 0.45 and 0.54 for predicting no change"}}, "known_limit": "Against measurements of liquid metals on crystals with a gap, this method's works of separation did worse than predicting no change. They are those of ideal, clean faces, and can be many times the measured ones, above all on diamond, SiC and nitrides.", "warnings": ["Only those faces of MgTe₂O₅ that have small cells were tried, so it may have one of lower energy.", "Nothing tests how far the two crystals would react in time, or whether this interface could be grown. Other faces, endings or oxygen contents can give very different values."], "caution": "Some of these results are doubtful; see the notes after them.", "substrate": {"formula": "MgTe2O5", "space_group": "Pbcn", "lattice_lengths_A": [7.217, 10.587, 5.939], "face": "(010)", "cells_in_the_ending": 1, "outer_planes_before_relaxing": "MgO₃, Te₂ at 1.0 Å, O₂ at 1.6 Å, O₂ at 2.5 Å", "on_the_relaxed_bare_face": "each element's outermost atom lies at a depth of 0.0 Å for O, 0.4 Å for Mg and 1.0 Å for Te", "hse06_gap_eV": 3.27, "r2scan_rvv10_gap_without_spin_orbit_coupling_eV": 2.68, "spin_orbit_coupling_included": true, "bare_ionisation_energy_eV": 6.4, "bare_electron_affinity_eV": 3.13}, "film": {"formula": "YSi2", "space_group": "I4_1/amd", "lattice_lengths_A": [3.953, 3.953, 14.593], "face": "(101)", "cells_in_the_ending": 1, "outer_planes_before_relaxing": "Si, Y at 0.6 Å, Y at 1.6 Å, Si at 2.2 Å", "on_the_relaxed_bare_face": "each element's outermost atom lies at a depth of 0.0 Å for Si and 0.7 Å for Y", "note": "The lattice lengths are the unstrained crystal's, and the bare levels the strained film's.", "bare_work_function_eV": 3.74}, "fit": "3 cells of YSi₂(101) on 2 of MgTe₂O₅(010), with [13-1] along [101], in 85.7 Å² and 200 atoms; the film is strained by +0.2% and −4.5% in the plane and +2.9% along its normal", "values": {"electron_barrier_eV": 0.94, "hole_barrier_eV": 2.33, "work_of_separation_J_per_m2": 2.16, "shortest_distance_across_A": 1.85, "interface_dipole_eV": -0.33}, "standard_errors": {}, "definitions": {"electron_barrier_eV": "The substrate's conduction edge less the Fermi level.", "hole_barrier_eV": "The Fermi level less the substrate's valence edge.", "work_of_separation_J_per_m2": "The energy to part the interface into two relaxed slabs, with the film still strained.", "shortest_distance_across_A": "The shortest distance between an atom of the substrate and one of the film.", "interface_dipole_eV": "How far joining raises the film's levels against the substrate's, from where a common vacuum level puts them."}, "search": ["the learned potential PET-MAD, with D3's dispersion, relaxed 30 placings of 3 pairs of endings, and has a work of separation of 2.29 J/m² for this one", "MgTe₂O₅ ends, before relaxing and in one cell of its face, in MgO₃, Te₂ at 1.0 Å, O₂ at 1.6 Å, O₂ at 2.5 Å", "YSi₂ ends, before relaxing and in one cell of its face, in Si, Y at 0.6 Å, Y at 1.6 Å, Si at 2.2 Å"], "other_endings": ["in the same DFT with YSi₂ ending in Y, Si at 0.6 Å, Si at 1.3 Å, Si at 1.6 Å, which ranks 1.15 J/m² behind: electron barrier 1.05 eV, hole barrier 2.23 eV, dipole −1.33 eV and work of separation 1.08 J/m², with a bare work function of 2.84 eV for YSi₂ and Y–O nearest across (its joined cell's furthest atom, of O, moved 1.06 Å)"], "bonding": "shortest distance across 1.85 Å (Si–O, the film's atom first); contacts within 1.17 times their covalent radii and 0.7 Å of both atoms' shortest: Si–O 1.2 per nm² at 1.85 Å, Y–O 9.3 per nm² at 2.12–2.34 Å, Si–Te 1.2 per nm² at 2.63 Å, Si–Mg 2.3 per nm² at 2.68–2.82 Å", "structure": {"cell_A": [[5.939, 7.217, 0.0], [-5.939, 7.217, 0.0], [0.0, 0.0, 50.4]], "symbols": "Mg O O O Te Te O O O O Te Te O O O Mg Mg O O O Te Te O O O O Te Te O O O Mg Mg O O O Te Te O O O O Te Te O O O Mg Mg O O O Te Te O O O O Te Te O O O Mg Mg O O O Te Te O O O O Te Te O O O Mg Mg O O O Te Te O O O O Te Te O O O Mg Mg O O O Te Te O O O O Te Te O O O Mg Mg O O O Te Te O O O O Te Te O O O Mg Si Si Si Y Y Si Si Si Si Y Y Si Si Si Si Y Y Si Si Si Si Y Y Si Si Si Si Y Y Si Si Si Si Y Y Si Si Si Si Y Y Si Si Si Si Y Y Si Si Si Si Y Y Si Si Si Si Y Y Si Si Si Si Y Y Si Si Si Si Y Y Si", "substrate_atoms": 128, "positions_from_the_learned_potential_A": [[-1.49, 7.22, 7.21], [1.48, 3.61, 6.9], [2.89, 6.09, 6.86], [0.07, 1.14, 6.85], [2.93, 4.53, 7.86], [0.04, 2.69, 7.87], [-0.94, 13.04, 8.47], [-2.03, 8.63, 8.48], [1.91, 4.99, 9.4], [1.05, 2.22, 9.4], [0.03, 13.47, 10.02], [-2.99, 8.18, 10.02], [-0.27, 11.89, 10.95], [-2.7, 9.76, 10.96], [-1.48, 7.22, 10.94], [1.48, 3.61, 11.01], [-1.48, 10.83, 12.24], [-4.45, 7.22, 12.3], [0.3, 2.53, 12.34], [2.67, 4.68, 12.34], [0.03, 0.96, 13.29], [2.94, 6.26, 13.29], [-1.88, 9.45, 13.81], [-1.09, 12.2, 13.81], [1.09, 1.38, 14.77], [1.88, 5.84, 14.77], [-2.94, 9.87, 15.3], [-0.03, 11.79, 15.3], [-2.67, 8.29, 16.24], [-0.3, 13.36, 16.24], [-1.48, 10.83, 16.29], [-4.45, 7.22, 16.34], [-1.48, 7.22, 17.54], [1.48, 3.61, 17.59], [2.67, 6.14, 17.64], [0.3, 1.07, 17.64], [2.94, 4.57, 18.58], [0.03, 2.65, 18.58], [-1.09, 13.06, 19.1], [-1.88, 8.59, 19.1], [1.88, 4.99, 20.07], [1.09, 2.23, 20.07], [-0.03, 13.47, 20.59], [-2.94, 8.18, 20.59], [-0.3, 11.9, 21.53], [-2.67, 9.75, 21.53], [-1.48, 7.22, 21.58], [1.48, 3.61, 21.63], [-1.46, 10.86, 22.85], [-4.69, 7.18, 22.89], [0.27, 2.59, 22.91], [2.71, 4.65, 23.02], [-0.1, 1.02, 23.84], [2.84, 6.17, 24.09], [-2.08, 9.44, 24.32], [-0.83, 12.18, 24.5], [0.94, 1.34, 25.4], [1.85, 5.55, 25.55], [-2.93, 9.92, 25.92], [0.43, 11.45, 25.67], [-2.76, 8.15, 26.76], [0.35, 12.57, 27.27], [-1.2, 10.54, 26.69], [-4.54, 7.08, 26.73], [4.45, 7.22, 7.21], [1.48, 10.83, 6.9], [-3.05, 6.09, 6.86], [0.07, 8.36, 6.85], [-3.01, 4.53, 7.86], [0.04, 9.91, 7.87], [-0.94, 5.82, 8.47], [3.91, 8.63, 8.48], [-4.03, 4.99, 9.4], [1.05, 9.44, 9.4], [0.03, 6.26, 10.02], [2.94, 8.18, 10.02], [-0.27, 4.67, 10.95], [3.24, 9.76, 10.96], [4.46, 7.22, 10.94], [1.48, 10.82, 11.01], [-1.48, 3.61, 12.24], [1.48, 7.22, 12.3], [0.3, 9.75, 12.34], [-3.26, 4.68, 12.34], [0.03, 8.18, 13.29], [-3.0, 6.26, 13.29], [4.06, 9.45, 13.81], [-1.09, 4.99, 13.81], [1.09, 8.59, 14.77], [-4.06, 5.84, 14.77], [3.0, 9.87, 15.3], [-0.03, 4.57, 15.3], [3.26, 8.29, 16.24], [-0.3, 6.14, 16.24], [-1.48, 3.61, 16.29], [1.48, 7.22, 16.34], [4.45, 7.22, 17.54], [1.48, 10.83, 17.59], [-3.26, 6.14, 17.64], [0.3, 8.29, 17.64], [-3.0, 4.57, 18.58], [0.03, 9.87, 18.58], [-1.09, 5.84, 19.1], [4.06, 8.59, 19.1], [-4.06, 4.99, 20.07], [1.09, 9.45, 20.07], [-0.03, 6.26, 20.59], [3.0, 8.18, 20.59], [-0.3, 4.68, 21.53], [3.26, 9.75, 21.53], [4.45, 7.22, 21.58], [1.48, 10.83, 21.63], [-1.52, 3.64, 22.71], [1.46, 7.14, 23.06], [0.36, 9.79, 23.12], [-3.22, 4.76, 22.84], [-0.1, 8.12, 23.88], [-3.04, 6.34, 23.78], [-1.77, 2.83, 24.62], [-1.23, 5.5, 24.71], [0.63, 8.24, 25.59], [-4.14, 5.82, 25.25], [3.62, 8.28, 27.35], [-0.97, 4.0, 25.86], [3.4, 5.23, 28.82], [0.28, 5.65, 28.38], [-2.34, 4.43, 27.1], [0.93, 6.73, 26.83], [1.58, 2.13, 43.55], [-2.38, 8.17, 43.2], [1.58, 5.9, 42.65], [-2.38, 11.0, 41.94], [-4.36, 7.64, 40.92], [1.58, 5.5, 40.35], [1.58, 3.29, 39.63], [-2.38, 9.34, 39.33], [1.58, 7.11, 38.67], [3.56, 4.93, 38.02], [-4.36, 8.78, 37.05], [1.58, 6.54, 36.41], [1.59, 4.32, 35.74], [-2.38, 10.38, 35.39], [-2.38, 8.15, 34.74], [3.55, 5.97, 34.17], [1.55, 2.56, 33.18], [-2.31, 7.67, 32.48], [1.57, 5.45, 31.83], [-2.4, 11.44, 31.79], [-2.36, 9.35, 30.85], [3.54, 7.0, 30.12], [1.6, 4.09, 29.21], [-2.6, 8.59, 28.59], [-0.4, 9.35, 43.55], [1.58, 8.17, 43.2], [-0.4, 13.11, 42.65], [1.58, 11.0, 41.94], [-0.4, 7.64, 40.92], [-0.4, 12.71, 40.35], [-0.39, 10.5, 39.63], [1.58, 9.34, 39.33], [5.54, 7.11, 38.67], [1.58, 12.15, 38.02], [-0.4, 8.78, 37.05], [-0.4, 13.76, 36.41], [-0.39, 11.53, 35.74], [1.58, 10.38, 35.39], [1.58, 8.15, 34.74], [-4.35, 5.91, 34.06], [-0.36, 9.83, 33.16], [1.59, 7.67, 32.45], [-0.43, 12.63, 31.74], [1.6, 11.53, 31.38], [1.54, 9.29, 30.76], [-4.32, 7.15, 30.38], [-0.82, 11.19, 28.81], [1.33, 8.97, 28.5], [3.56, 9.35, 43.55], [-0.4, 0.95, 43.2], [-2.38, 5.9, 42.65], [-0.4, 3.78, 41.94], [3.56, 7.64, 40.92], [-2.38, 5.5, 40.35], [-2.37, 3.29, 39.63], [-0.4, 2.12, 39.33], [-2.38, 7.11, 38.67], [-0.4, 4.93, 38.02], [3.56, 8.78, 37.05], [-2.38, 6.54, 36.41], [-2.37, 4.32, 35.74], [-0.4, 3.16, 35.39], [-0.4, 0.93, 34.74], [-0.39, 5.93, 34.1], [3.55, 9.85, 33.12], [5.5, 7.61, 32.47], [-2.33, 5.45, 31.75], [-0.39, 4.23, 31.54], [-0.42, 2.05, 30.77], [-0.39, 7.04, 29.95], [-2.34, 3.71, 29.12], [0.07, 1.57, 28.55]], "relaxed_positions_A": [[-1.49, 7.22, 7.21], [1.48, 3.61, 6.9], [2.89, 6.09, 6.86], [0.07, 1.14, 6.85], [2.93, 4.53, 7.86], [0.04, 2.69, 7.87], [-0.94, 13.04, 8.47], [-2.03, 8.63, 8.48], [1.91, 4.99, 9.4], [1.05, 2.22, 9.4], [0.03, 13.47, 10.02], [-2.99, 8.18, 10.02], [-0.27, 11.89, 10.95], [-2.7, 9.76, 10.96], [-1.48, 7.22, 10.94], [1.48, 3.61, 11.01], [-1.48, 10.83, 12.24], [-4.45, 7.22, 12.3], [0.3, 2.53, 12.34], [2.67, 4.68, 12.34], [0.03, 0.96, 13.29], [2.94, 6.26, 13.29], [-1.88, 9.45, 13.81], [-1.09, 12.2, 13.81], [1.09, 1.38, 14.77], [1.88, 5.84, 14.77], [-2.94, 9.87, 15.3], [-0.03, 11.79, 15.3], [-2.67, 8.29, 16.24], [-0.3, 13.36, 16.24], [-1.48, 10.83, 16.29], [-4.45, 7.22, 16.34], [-1.48, 7.22, 17.54], [1.48, 3.61, 17.59], [2.67, 6.14, 17.64], [0.3, 1.07, 17.64], [2.94, 4.57, 18.58], [0.03, 2.65, 18.58], [-1.09, 13.06, 19.1], [-1.88, 8.59, 19.1], [1.88, 4.99, 20.07], [1.09, 2.23, 20.07], [-0.03, 13.47, 20.59], [-2.94, 8.18, 20.59], [-0.3, 11.9, 21.53], [-2.67, 9.75, 21.53], [-1.48, 7.22, 21.58], [1.48, 3.61, 21.63], [-1.45, 10.86, 22.88], [-4.7, 7.15, 22.83], [0.27, 2.56, 22.88], [2.7, 4.64, 23.02], [-0.07, 1.0, 23.83], [2.81, 6.16, 24.1], [-1.99, 9.4, 24.35], [-0.83, 12.12, 24.51], [1.06, 1.28, 25.31], [1.76, 5.56, 25.51], [-2.89, 9.88, 25.94], [0.41, 11.38, 25.69], [-2.71, 8.11, 26.76], [0.33, 12.54, 27.24], [-1.2, 10.53, 26.71], [-4.54, 7.0, 26.71], [4.45, 7.22, 7.21], [1.48, 10.83, 6.9], [-3.05, 6.09, 6.86], [0.07, 8.36, 6.85], [-3.01, 4.53, 7.86], [0.04, 9.91, 7.87], [-0.94, 5.82, 8.47], [3.91, 8.63, 8.48], [-4.03, 4.99, 9.4], [1.05, 9.44, 9.4], [0.03, 6.26, 10.02], [2.94, 8.18, 10.02], [-0.27, 4.67, 10.95], [3.24, 9.76, 10.96], [4.46, 7.22, 10.94], [1.48, 10.82, 11.01], [-1.48, 3.61, 12.24], [1.48, 7.22, 12.3], [0.3, 9.75, 12.34], [-3.26, 4.68, 12.34], [0.03, 8.18, 13.29], [-3.0, 6.26, 13.29], [4.06, 9.45, 13.81], [-1.09, 4.99, 13.81], [1.09, 8.59, 14.77], [-4.06, 5.84, 14.77], [3.0, 9.87, 15.3], [-0.03, 4.57, 15.3], [3.26, 8.29, 16.24], [-0.3, 6.14, 16.24], [-1.48, 3.61, 16.29], [1.48, 7.22, 16.34], [4.45, 7.22, 17.54], [1.48, 10.83, 17.59], [-3.26, 6.14, 17.64], [0.3, 8.29, 17.64], [-3.0, 4.57, 18.58], [0.03, 9.87, 18.58], [-1.09, 5.84, 19.1], [4.06, 8.59, 19.1], [-4.06, 4.99, 20.07], [1.09, 9.45, 20.07], [-0.03, 6.26, 20.59], [3.0, 8.18, 20.59], [-0.3, 4.68, 21.53], [3.26, 9.75, 21.53], [4.45, 7.22, 21.58], [1.48, 10.83, 21.63], [-1.51, 3.64, 22.77], [1.5, 7.16, 23.04], [0.35, 9.76, 23.07], [-3.22, 4.76, 22.8], [-0.1, 8.12, 23.86], [-3.05, 6.31, 23.79], [-1.72, 2.77, 24.65], [-1.26, 5.4, 24.62], [0.63, 8.27, 25.55], [-4.16, 5.76, 25.21], [3.6, 8.3, 27.46], [-0.98, 3.99, 25.88], [3.44, 5.29, 28.83], [0.31, 5.77, 28.37], [-2.33, 4.47, 27.1], [1.01, 6.83, 26.84], [1.54, 2.26, 43.6], [-2.42, 8.29, 43.25], [1.54, 6.02, 42.71], [-2.41, 11.12, 41.99], [-4.39, 7.77, 40.97], [1.54, 5.62, 40.4], [1.55, 3.41, 39.68], [-2.41, 9.46, 39.38], [1.55, 7.24, 38.72], [3.53, 5.05, 38.07], [-4.39, 8.9, 37.1], [1.55, 6.66, 36.46], [1.55, 4.44, 35.79], [-2.41, 10.5, 35.45], [-2.41, 8.27, 34.79], [3.52, 6.08, 34.2], [1.52, 2.67, 33.25], [-2.34, 7.73, 32.53], [1.5, 5.48, 31.87], [-2.44, 11.5, 31.78], [-2.38, 9.38, 30.85], [3.51, 7.03, 30.2], [1.61, 4.23, 29.21], [-2.74, 8.59, 28.55], [-0.44, 9.47, 43.6], [1.54, 8.29, 43.25], [-0.44, 13.24, 42.71], [1.55, 11.12, 41.99], [-0.44, 7.77, 40.97], [-0.44, 12.84, 40.4], [-0.43, 10.63, 39.68], [1.55, 9.46, 39.38], [5.51, 7.24, 38.72], [1.55, 12.27, 38.07], [-0.43, 8.9, 37.1], [-0.43, 13.88, 36.46], [-0.43, 11.66, 35.79], [1.55, 10.5, 35.45], [1.55, 8.27, 34.79], [-4.37, 6.04, 34.09], [-0.4, 9.91, 33.22], [1.53, 7.71, 32.52], [-0.44, 12.7, 31.81], [1.58, 11.57, 31.42], [1.56, 9.31, 30.83], [-4.32, 7.16, 30.49], [-0.79, 11.26, 28.84], [1.32, 9.05, 28.54], [3.52, 9.47, 43.6], [-0.44, 1.07, 43.25], [-2.42, 6.02, 42.71], [-0.43, 3.9, 41.99], [3.52, 7.77, 40.97], [-2.42, 5.62, 40.4], [-2.41, 3.41, 39.68], [-0.43, 2.24, 39.38], [-2.41, 7.24, 38.72], [-0.43, 5.05, 38.07], [3.53, 8.9, 37.1], [-2.41, 6.66, 36.46], [-2.41, 4.44, 35.79], [-0.43, 3.28, 35.45], [-0.43, 1.05, 34.79], [-0.43, 6.04, 34.15], [3.52, 9.92, 33.23], [5.47, 7.74, 32.49], [-2.32, 5.47, 31.82], [-0.42, 4.18, 31.5], [-0.37, 2.03, 30.59], [-0.42, 7.09, 29.97], [-2.39, 3.71, 29.14], [0.61, 1.64, 28.47]], "largest_force_eV_per_A": 0.037}, "notes_on_the_results": {"warnings": ["The joined cell has rearranged, moving an atom of O in MgTe₂O₅ by 3.6 Å, and another search could end elsewhere.", "The crystals have begun to react or mix, and the values include that. These atoms have lost at least half of their shortest bonds to their own crystal, and are bonded to the other: 1 Te of MgTe₂O₅ (from O to Si), 1 O of MgTe₂O₅ (from Mg to Y) and 2 O of MgTe₂O₅ (from Te to Y)."]}, "run_times": ["structure search with the learned potential PET-MAD and D3 (200 atoms): 493 s on 16 vCPUs (Intel Xeon).", "r²SCAN+rVV10 potentials and edges of a bulk crystal in our DFT code (32 atoms): 8 s on 16 vCPUs (AMD EPYC).", "HSE06 band edges of a bulk crystal in our DFT code (32 atoms): 12 s on 60 vCPUs (AMD EPYC).", "r²SCAN+rVV10 relaxation of a slab in our DFT code, 6 runs (72 to 200 atoms): 50 to 1,504 s each on 16 vCPUs (AMD EPYC, Intel Xeon).", "r²SCAN+rVV10 single point of a slab in our DFT code, 5 runs (72 to 200 atoms): 36 to 650 s each on 16 vCPUs (AMD EPYC, Intel Xeon)."]}